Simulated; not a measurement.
{"material": "P4/mmm FePd(100) on P3₁21 Te(10-10)", "family": "metals on semiconductors and insulators", "design": {"substrate": "Te", "film": "FePd", "fit": 1}, "method": "One abrupt interface between two stoichiometric slabs in vacuum, at 0 K, with the film strained to the substrate. Indices are on the axes of each space group's standard setting. Each crystal was relaxed beforehand in r²SCAN+rVV10 in VASP. The learned potential PET-MAD ranked its faces and endings, and with D3 chose the arrangement, and but for magnetic metals and some other magnets set the film's thinning and inner displacements and each slab's far face, which DFT holds as they are. r²SCAN+rVV10 in our DFT code (PAW, 480 eV, dipole correction) relaxed up to 6 Å on each side of the interface, and the same atoms of each slab alone, for up to three pairs of endings. The values are those of the pair with the highest work of separation less the cost of its two cuts, which is the potential's less what the bare slabs gain in DFT. Band edges are those of the unstrained bulk crystals in HSE06, plus any spin–orbit shift from r²SCAN in VASP, lined up by the atoms' potentials in each slab's middle, and followed to the interface along any field there.", "check_against_measurements": {"summary": "The barriers were compared with published measurements on 249 pairs, whatever face was measured and with a pair's two barriers related by its measured gap, and were 0.45 eV off for electrons and 0.53 for holes (root mean square), with the largest misses on wide gaps. Their differences between two substrates under one metal beat predicting none, though for electrons only narrowly without the gaps of over 5 eV, but those between two metals on one substrate didn't: they were 0.44 eV off against 0.38, though 70% of those measured at 0.2 eV or more had the right sign. The works were compared with those of 62 pairs, mostly from liquid drops on ceramics or glass and then raised by 28% (the median by which the solid metals' calculated surface energies exceed their liquids' measured surface tensions), and were 0.76 J/m² too high on average, most of all on nitrides, SiC and diamond, and their differences were worse than predicting none (1.04 against 0.54 J/m²). The dipole is unchecked. Where two metals' barriers were calculated to differ by 0.65 eV or more, the measured difference was typically a third of that, so a ranking of metals is the calculation's, and may not hold in real contacts. The 25 electron barriers that were calculated at 0.6 eV or less, with 1.5 eV or more for holes, were 0.5 eV too low on average. About a fifth of the library was added after this comparison: most of its magnets, ordered alloys and semimetals, every crystal of over 24 atoms, and those with Pr, Nd or a noble gas. Eleven electron barriers with those metals, seven of them Cr's, were then 0.77 eV off, or 0.43 without Cr on BN, which was 2.2 eV too low. Three more were stopped unfinished.", "properties": {"electron barrier": {"bar": "missed, with an error in a change of substrate of 0.63 eV, against a bar of 0.40 and 1.31 for predicting no change", "least_change_taken_as_resolved": "0.65 eV"}, "hole barrier": {"bar": "missed, with an error in a change of substrate of 0.80 eV, against a bar of 0.40 and 1.71 for predicting no change", "least_change_taken_as_resolved": "0.8 eV"}}, "failed": {"a barrier's change between two metals on one substrate": "an error of 0.44 eV, against a bar of 0.40 and 0.38 for predicting no change", "work of separation": "an error in a change of 1.04 J/m², against a bar of 0.45 and 0.54 for predicting no change"}}, "known_limit": "Against measurements of liquid metals on crystals with a gap, this method's works of separation did worse than predicting no change. They are those of ideal, clean faces, and can be many times the measured ones, above all on diamond, SiC and nitrides.", "warnings": ["r²SCAN often makes a magnetic metal's moments too large, as it may FePd's.", "Nothing tests how far the two crystals would react in time, or whether this interface could be grown. Other faces, endings or oxygen contents can give very different values."], "caution": "Some of these results are doubtful; see the notes after them.", "substrate": {"formula": "Te", "space_group": "P3_121", "lattice_lengths_A": [4.467, 4.467, 5.95], "face": "(10-10)", "cells_in_the_ending": 1, "outer_planes_before_relaxing": "Te, Te at 1.0 Å, Te at 2.1 Å", "hse06_gap_eV": 0.41, "r2scan_rvv10_gap_without_spin_orbit_coupling_eV": 0.34, "spin_orbit_coupling_included": true, "bare_ionisation_energy_eV": 4.7, "bare_electron_affinity_eV": 4.29}, "film": {"formula": "FePd", "space_group": "P4/mmm", "lattice_lengths_A": [2.7, 2.7, 3.721], "face": "(100)", "cells_in_the_ending": 1, "outer_planes_before_relaxing": "Fe, Pd at 1.3 Å, Fe at 2.7 Å", "on_the_relaxed_bare_face": "each element's outermost atom lies at a depth of 0.0 Å for Fe and 1.1 Å for Pd", "note": "The lattice lengths are the unstrained crystal's, and the bare levels the strained film's.", "bare_work_function_eV": 3.93}, "fit": "8 cells of FePd(100) on 3 of Te(10-10), with [001] along [1-21-3], in 79.7 Å² and 134 atoms; the film is strained by +2.5% and −3.2% in the plane and +0.4% along its normal", "values": {"electron_barrier_eV": 0.33, "hole_barrier_eV": 0.08, "work_of_separation_J_per_m2": 2.07, "shortest_distance_across_A": 2.61, "interface_dipole_eV": -0.7}, "standard_errors": {}, "definitions": {"electron_barrier_eV": "The substrate's conduction edge less the Fermi level.", "hole_barrier_eV": "The Fermi level less the substrate's valence edge.", "work_of_separation_J_per_m2": "The energy to part the interface into two relaxed slabs, with the film still strained.", "shortest_distance_across_A": "The shortest distance between an atom of the substrate and one of the film.", "interface_dipole_eV": "How far joining raises the film's levels against the substrate's, from where a common vacuum level puts them."}, "search": ["the learned potential PET-MAD, with D3's dispersion, relaxed 32 placings of 2 pairs of endings, and has a work of separation of 3.80 J/m² for this one", "Te ends, before relaxing and in one cell of its face, in Te, Te at 1.0 Å, Te at 2.1 Å", "FePd ends, before relaxing and in one cell of its face, in Fe, Pd at 1.3 Å, Fe at 2.7 Å", "FePd's (100) is (110) on the fcc-like axes that are often used for it", "the potential has no spin, and was given Cr in place of Fe", "in the search, magnetic FePd kept its bulk's structure throughout"], "other_endings": [], "bonding": "shortest distance across 2.61 Å (Fe–Te, the film's atom first); contacts within 1.17 times their covalent radii and 0.7 Å of both atoms' shortest: Fe–Te 30.1 per nm² at 2.61–2.91 Å, Pd–Te 5.0 per nm² at 2.68–2.74 Å", "magnetism": ["bulk FePd is ferromagnetic, with 3.2 µB on Fe and 3.5 µB for each formula unit, which came lowest from 6 collinear starts in VASP's r²SCAN before it was relaxed, by 87 meV for each magnetic atom; longer and non-collinear orders weren't tried, and the real crystal's may differ", "in our DFT code's spheres, which differ from VASP's, its magnetic atoms nearest the interface have 3.1 µB on Fe, against 3.3 µB on Fe at the bare face; inside the slab they have 3.2 µB on Fe", "with spins started as in the bulk, the joined cell has 139.5 µB, and its parts 141.8"], "moments_of_the_structures_atoms_bohr_magnetons": [0.0, 0.0, 0.0, 0.0, 0.0, 0.0, 0.0, 0.0, 0.0, 0.0, 0.0, -0.0, 0.0, 0.02, 0.01, 0.01, -0.03, -0.02, 0.0, 0.0, 0.0, 0.0, 0.0, 0.0, 0.0, 0.0, -0.0, 0.0, 0.0, 0.0, 0.01, 0.0, -0.0, -0.04, 0.0, 0.0, 0.0, 0.0, 0.0, 0.0, 0.0, 0.0, 0.0, 0.0, 0.0, 0.0, 0.0, -0.0, 0.0, -0.0, 0.0, -0.05, -0.01, -0.03, 0.35, 3.34, 0.38, 3.23, 0.37, 3.23, 0.38, 3.24, 0.32, 3.09, 0.35, 3.34, 0.38, 3.23, 0.37, 3.23, 0.37, 3.23, 0.32, 3.09, 0.34, 3.34, 0.38, 3.23, 0.37, 3.23, 0.37, 3.23, 0.43, 3.06, 0.34, 3.34, 0.38, 3.23, 0.36, 3.23, 0.37, 3.24, 0.44, 3.08, 0.35, 3.34, 0.38, 3.23, 0.37, 3.23, 0.38, 3.23, 0.32, 3.08, 0.35, 3.34, 0.38, 3.23, 0.37, 3.23, 0.38, 3.24, 0.33, 3.08, 0.34, 3.34, 0.38, 3.23, 0.36, 3.23, 0.37, 3.23, 0.44, 3.09, 0.35, 3.34, 0.38, 3.23, 0.37, 3.23, 0.37, 3.23, 0.43, 3.1], "structure": {"cell_A": [[4.467, 5.95, 0.0], [-8.933, 5.95, 0.0], [0.0, 0.0, 50.4]], "symbols": "Te Te Te Te Te Te Te Te Te Te Te Te Te Te Te Te Te Te Te Te Te Te Te Te Te Te Te Te Te Te Te Te Te Te Te Te Te Te Te Te Te Te Te Te Te Te Te Te Te Te Te Te Te Te Pd Fe Pd Fe Pd Fe Pd Fe Pd Fe Pd Fe Pd Fe Pd Fe Pd Fe Pd Fe Pd Fe Pd Fe Pd Fe Pd Fe Pd Fe Pd Fe Pd Fe Pd Fe Pd Fe Pd Fe Pd Fe Pd Fe Pd Fe Pd Fe Pd Fe Pd Fe Pd Fe Pd Fe Pd Fe Pd Fe Pd Fe Pd Fe Pd Fe Pd Fe Pd Fe Pd Fe Pd Fe Pd Fe Pd Fe Pd Fe", "substrate_atoms": 54, "positions_from_the_learned_potential_A": [[-1.72, 5.84, 7.4], [-3.4, 7.85, 8.31], [-1.65, 9.83, 9.43], [-3.89, 5.94, 11.32], [-1.18, 7.93, 12.34], [-3.87, 9.92, 13.36], [-1.64, 5.95, 15.18], [-3.42, 7.93, 16.2], [-1.64, 9.92, 17.23], [-3.87, 5.95, 19.05], [-1.18, 7.93, 20.07], [-3.87, 9.92, 21.1], [-1.64, 5.95, 22.91], [-3.42, 7.93, 23.94], [-5.87, 4.42, 25.2], [-4.2, 6.6, 26.28], [-1.74, 7.64, 28.65], [-3.14, 10.49, 29.34], [-6.18, 5.84, 7.4], [1.07, 1.9, 8.31], [2.82, 3.88, 9.43], [-8.36, 5.94, 11.32], [-5.65, 7.93, 12.34], [0.59, 3.97, 13.36], [-6.11, 5.95, 15.18], [1.05, 1.98, 16.2], [2.83, 3.97, 17.23], [-8.34, 5.95, 19.05], [-5.65, 7.93, 20.07], [0.59, 3.97, 21.1], [-6.11, 5.95, 22.91], [1.05, 1.98, 23.94], [2.75, 3.98, 24.92], [0.47, 1.68, 28.63], [-5.16, 7.4, 29.43], [-0.9, 4.53, 29.33], [2.75, 5.84, 7.4], [1.07, 7.85, 8.31], [-1.65, 3.88, 9.43], [0.57, 5.94, 11.32], [-1.18, 1.98, 12.34], [-3.87, 3.97, 13.36], [2.83, 5.95, 15.18], [1.05, 7.93, 16.2], [-1.64, 3.97, 17.23], [0.59, 5.95, 19.05], [-1.18, 1.98, 20.07], [-3.87, 3.97, 21.1], [2.83, 5.95, 22.91], [1.05, 7.93, 23.94], [-1.62, 3.93, 24.88], [2.43, 4.31, 28.65], [1.58, 7.39, 29.34], [-4.28, 4.27, 28.63], [-3.01, 10.43, 43.0], [-3.01, 8.19, 41.64], [-3.01, 10.43, 40.29], [-3.01, 8.19, 38.93], [-3.01, 10.43, 37.58], [-3.01, 8.19, 36.22], [-3.01, 10.43, 34.87], [-3.01, 8.19, 33.51], [-3.01, 10.43, 32.16], [-3.01, 8.19, 30.8], [-5.25, 7.45, 43.0], [-5.25, 5.22, 41.64], [-5.25, 7.45, 40.29], [-5.25, 5.22, 38.93], [-5.25, 7.45, 37.58], [-5.25, 5.22, 36.22], [-5.25, 7.45, 34.87], [-5.25, 5.22, 33.51], [-5.25, 7.45, 32.16], [-5.25, 5.22, 30.8], [3.69, 5.96, 43.0], [-5.25, 9.68, 41.64], [3.69, 5.96, 40.29], [-5.25, 9.68, 38.93], [3.69, 5.96, 37.58], [-5.25, 9.68, 36.22], [3.69, 5.96, 34.87], [-5.25, 9.68, 33.51], [3.69, 5.96, 32.16], [-5.25, 9.68, 30.8], [1.45, 2.99, 43.0], [-7.48, 6.71, 41.64], [1.45, 2.99, 40.29], [-7.48, 6.71, 38.93], [1.45, 2.99, 37.58], [-7.48, 6.71, 36.22], [1.45, 2.99, 34.87], [-7.48, 6.71, 33.51], [1.45, 2.99, 32.16], [-7.48, 6.71, 30.8], [1.45, 7.45, 43.0], [1.45, 5.22, 41.64], [1.45, 7.45, 40.29], [1.45, 5.22, 38.93], [1.45, 7.45, 37.58], [1.45, 5.22, 36.22], [1.45, 7.45, 34.87], [1.45, 5.22, 33.51], [1.45, 7.45, 32.16], [1.45, 5.22, 30.8], [-0.78, 4.48, 43.0], [-0.78, 2.24, 41.64], [-0.78, 4.48, 40.29], [-0.78, 2.24, 38.93], [-0.78, 4.48, 37.58], [-0.78, 2.24, 36.22], [-0.78, 4.48, 34.87], [-0.78, 2.24, 33.51], [-0.78, 4.48, 32.16], [-0.78, 2.24, 30.8], [-0.78, 8.94, 43.0], [-0.78, 6.71, 41.64], [-0.78, 8.94, 40.29], [-0.78, 6.71, 38.93], [-0.78, 8.94, 37.58], [-0.78, 6.71, 36.22], [-0.78, 8.94, 34.87], [-0.78, 6.71, 33.51], [-0.78, 8.94, 32.16], [-0.78, 6.71, 30.8], [-3.01, 5.96, 43.0], [-3.01, 3.73, 41.64], [-3.01, 5.96, 40.29], [-3.01, 3.73, 38.93], [-3.01, 5.96, 37.58], [-3.01, 3.73, 36.22], [-3.01, 5.96, 34.87], [-3.01, 3.73, 33.51], [-3.01, 5.96, 32.16], [-3.01, 3.73, 30.8]], "relaxed_positions_A": [[-1.72, 5.84, 7.4], [-3.4, 7.85, 8.31], [-1.65, 9.83, 9.43], [-3.89, 5.94, 11.32], [-1.18, 7.93, 12.34], [-3.87, 9.92, 13.36], [-1.64, 5.95, 15.18], [-3.42, 7.93, 16.2], [-1.64, 9.92, 17.23], [-3.87, 5.95, 19.05], [-1.18, 7.93, 20.07], [-3.87, 9.92, 21.1], [-1.64, 5.95, 22.91], [-3.42, 7.93, 23.94], [-5.97, 4.34, 25.13], [-4.14, 6.52, 26.2], [-1.63, 7.73, 28.47], [-3.18, 10.56, 29.38], [-6.18, 5.84, 7.4], [1.07, 1.9, 8.31], [2.82, 3.88, 9.43], [-8.36, 5.94, 11.32], [-5.65, 7.93, 12.34], [0.59, 3.97, 13.36], [-6.11, 5.95, 15.18], [1.05, 1.98, 16.2], [2.83, 3.97, 17.23], [-8.34, 5.95, 19.05], [-5.65, 7.93, 20.07], [0.59, 3.97, 21.1], [-6.11, 5.95, 22.91], [1.05, 1.98, 23.94], [2.8, 3.97, 24.87], [0.51, 1.74, 28.47], [-5.08, 7.4, 29.47], [-0.92, 4.6, 29.38], [2.75, 5.84, 7.4], [1.07, 7.85, 8.31], [-1.65, 3.88, 9.43], [0.57, 5.94, 11.32], [-1.18, 1.98, 12.34], [-3.87, 3.97, 13.36], [2.83, 5.95, 15.18], [1.05, 7.93, 16.2], [-1.64, 3.97, 17.23], [0.59, 5.95, 19.05], [-1.18, 1.98, 20.07], [-3.87, 3.97, 21.1], [2.83, 5.95, 22.91], [1.05, 7.93, 23.94], [-1.66, 3.98, 24.88], [2.48, 4.3, 28.53], [1.69, 7.35, 29.4], [-4.29, 4.2, 28.5], [-2.98, 10.45, 42.96], [-2.98, 8.22, 41.61], [-2.98, 10.45, 40.25], [-2.98, 8.22, 38.89], [-2.98, 10.45, 37.54], [-2.98, 8.22, 36.18], [-2.98, 10.45, 34.83], [-2.98, 8.22, 33.5], [-2.97, 10.46, 32.11], [-2.87, 8.17, 30.78], [-5.21, 7.47, 42.96], [-5.21, 5.24, 41.61], [-5.21, 7.47, 40.25], [-5.21, 5.24, 38.89], [-5.21, 7.47, 37.54], [-5.21, 5.24, 36.18], [-5.22, 7.47, 34.84], [-5.19, 5.23, 33.52], [-5.21, 7.46, 32.14], [-5.16, 5.13, 30.81], [3.72, 5.99, 42.96], [-5.21, 9.7, 41.61], [3.72, 5.99, 40.25], [-5.21, 9.7, 38.89], [3.72, 5.99, 37.54], [-5.21, 9.7, 36.18], [3.72, 5.98, 34.85], [-5.21, 9.71, 33.51], [3.72, 5.99, 32.13], [-5.31, 9.76, 30.82], [1.49, 3.01, 42.96], [-7.45, 6.73, 41.61], [1.49, 3.01, 40.25], [-7.45, 6.73, 38.89], [1.49, 3.01, 37.54], [-7.45, 6.73, 36.18], [1.49, 3.02, 34.86], [-7.47, 6.73, 33.51], [1.49, 3.01, 32.17], [-7.5, 6.84, 30.79], [1.49, 7.47, 42.96], [1.49, 5.24, 41.61], [1.49, 7.47, 40.25], [1.49, 5.24, 38.89], [1.49, 7.47, 37.54], [1.49, 5.24, 36.18], [1.49, 7.48, 34.83], [1.49, 5.25, 33.51], [1.5, 7.48, 32.12], [1.52, 5.13, 30.82], [-0.75, 4.5, 42.96], [-0.75, 2.27, 41.61], [-0.75, 4.5, 40.25], [-0.75, 2.27, 38.89], [-0.75, 4.5, 37.54], [-0.75, 2.27, 36.18], [-0.75, 4.49, 34.83], [-0.73, 2.26, 33.5], [-0.75, 4.5, 32.11], [-0.64, 2.23, 30.79], [-0.75, 8.96, 42.96], [-0.75, 6.73, 41.61], [-0.75, 8.96, 40.25], [-0.75, 6.73, 38.89], [-0.75, 8.96, 37.54], [-0.75, 6.73, 36.18], [-0.75, 8.95, 34.86], [-0.74, 6.73, 33.51], [-0.75, 8.96, 32.17], [-0.79, 6.83, 30.81], [-2.98, 5.99, 42.96], [-2.98, 3.75, 41.61], [-2.98, 5.99, 40.25], [-2.98, 3.75, 38.89], [-2.98, 5.99, 37.54], [-2.98, 3.75, 36.18], [-2.97, 5.99, 34.85], [-3.0, 3.76, 33.51], [-2.97, 5.99, 32.13], [-3.06, 3.81, 30.81]], "largest_force_eV_per_A": 0.075}, "notes_on_the_results": {"warnings": ["The joined cell has rearranged, moving an atom of Te in Te by 3.1 Å, and another search could end elsewhere."]}, "run_times": ["structure search with the learned potential PET-MAD and D3 (134 atoms): 343 s on 16 vCPUs (AMD EPYC).", "r²SCAN+rVV10 potentials and edges of a bulk crystal in our DFT code (3 atoms): 4 s on 16 vCPUs (AMD EPYC).", "HSE06 band edges of a bulk crystal in our DFT code (3 atoms): 7 s on 16 vCPUs (AMD EPYC).", "r²SCAN+rVV10 relaxation of a slab in our DFT code, 3 runs (54 to 134 atoms): 50 to 2,543 s each on 16 vCPUs (AMD EPYC, Intel Xeon).", "r²SCAN+rVV10 single point of a slab in our DFT code (134 atoms): 817 s on 60 vCPUs (Intel Xeon).", "r²SCAN+rVV10 single point of a slab in our DFT code, 2 runs (54 to 80 atoms): 79 to 193 s each on 16 vCPUs (Intel Xeon)."]}